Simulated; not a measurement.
{"material": "R-3m MgAl₂Se₄(0001) on Pnma YF₃(101)", "family": "junctions of semiconductors and insulators", "design": {"substrate": "YF3", "film": "MgAl2Se4", "fit": 1}, "method": "One abrupt interface between two stoichiometric slabs in vacuum, at 0 K, with the film strained to the substrate. Each crystal was relaxed beforehand in r²SCAN+rVV10 in VASP. The learned potential PET-MAD ranked its faces and endings, and with D3 chose the arrangement, and but for a ferromagnet set the film's thinning and inner displacements and each slab's far face, which DFT holds as they are. r²SCAN+rVV10 in our DFT code (PAW, 480 eV, dipole correction) relaxed up to 6 Å on each side of the interface, and the same atoms of each slab alone, for up to three pairs of endings. The values are those of the pair with the highest work of separation less what its two cuts cost in the potential. Band edges are those of the unstrained bulk crystals in HSE06, plus any spin–orbit shift from r²SCAN in VASP, lined up by the atoms' potentials in each slab's middle, and followed to the interface along any field there.", "check_against_measurements": {"summary": "The valence offsets were compared with published measurements on 103 pairs, whatever face was measured, and the conduction offsets on 40, many of them derived from measured gaps. They were 0.91 and 0.93 eV off (root mean square). Half of the valence offsets were within 0.38 eV, but 19 missed by over 1 eV, and the worst by 3.9 eV. Sorted afterwards, those with a face that is said to be made neutral by a partly filled plane, or with a warning of a field, did no better than predicting no change, and those with a gap of over 6 eV were about 1.2 eV off. The work and the dipole are unchecked. About a fifth of the library was added after this comparison: most of its magnets, ordered alloys and semimetals, every crystal of over 24 atoms, and those with Pr, Nd or a noble gas.", "properties": {"valence offset": {"bar": "missed, with a mean error in a change of 0.92 eV, against a bar of 0.35 and 1.76 for predicting no change", "least_change_taken_as_resolved": "0.95 eV"}, "conduction offset": {"bar": "missed, with a mean error in a change of 0.70 eV, against a bar of 0.35 and 1.42 for predicting no change", "least_change_taken_as_resolved": "0.95 eV"}}}, "known_limit": "An outer plane is only partly filled on YF₃(101) (which keeps F of a plane of F₂). Such a face's bare levels may be far from a real surface's, and so may the line-up where the crystals hardly bond. The comparison with measurements didn't count these among its partly filled polar planes. Our DFT code often warns that a k-mesh, which is shifted off Γ, lacks the crystal's symmetry. For 107 bulk crystals with that warning, the HSE06 gaps were within 0.1 eV of VASP's. Its effect on the slabs is untested.", "warnings": ["Nothing tests whether the two crystals would react, or whether this interface could be grown. Other faces, endings or oxygen contents can give very different values."], "substrate": {"formula": "YF3", "space_group": "Pnma", "lattice_lengths_A": [6.37, 6.835, 4.34], "face": "(101)", "cells_in_the_ending": 1, "outer_planes_before_relaxing": "F, F at 0.6 Å, F₂ at 1.0 Å, Y at 1.3 Å", "hse06_gap_eV": 10.31, "spin_orbit_coupling_included": true, "bare_ionisation_energy_eV": 10.91, "bare_electron_affinity_eV": 0.6}, "film": {"formula": "MgAl2Se4", "space_group": "R-3m", "lattice_lengths_A": [3.874, 3.874, 38.571], "face": "(0001)", "cells_in_the_ending": 1, "outer_planes_before_relaxing": "Se, Al at 1.1 Å", "hse06_gap_eV": 1.96, "spin_orbit_coupling_included": true, "bare_ionisation_energy_eV": 5.4, "bare_electron_affinity_eV": 3.44}, "fit": "4 cells of MgAl₂Se₄(0001) on 1 of YF₃(101), with [10-10] along [010], in 52.7 Å² and 152 atoms; the film is strained by +1.9% and −0.5% in the plane and +0.0% along its normal", "values": {"valence_offset_eV": 5.13, "conduction_offset_eV": -3.22, "work_of_separation_J_per_m2": 0.28, "shortest_distance_across_A": 2.92, "interface_dipole_eV": -0.38, "alignment": "straddling (type I), with the lower conduction edge in MgAl₂Se₄ and the higher valence edge in MgAl₂Se₄"}, "standard_errors": {}, "definitions": {"valence_offset_eV": "The film's valence edge less the substrate's.", "conduction_offset_eV": "The film's conduction edge less the substrate's.", "work_of_separation_J_per_m2": "The energy to part the interface into two relaxed slabs, with the film still strained.", "shortest_distance_across_A": "The shortest distance between an atom of the substrate and one of the film.", "interface_dipole_eV": "How far joining raises the film's levels against the substrate's, from where a common vacuum level puts them."}, "search": ["the learned potential PET-MAD, with D3's dispersion, relaxed 32 placings, and has a work of separation of 0.31 J/m² for this one", "YF₃ ends, before relaxing and in one cell of its face, in F, F at 0.6 Å, F₂ at 1.0 Å, Y at 1.3 Å", "MgAl₂Se₄ ends, before relaxing and in one cell of its face, in Se, Al at 1.1 Å"], "other_endings": [], "bonding": "shortest distance across 2.92 Å (Se–F, the film's atom first); contacts within 1.17 times their covalent radii and 0.7 Å of both atoms' shortest: Se–Y 3.8 per nm² at 3.36–3.57 Å", "structure": {"cell_A": [[6.835, 0.0, 0.0], [0.0, 7.708, 0.0], [0.0, 0.0, 60.48]], "symbols": "F F F F Y Y F F F F Y Y F F F F F F F F Y Y F F F F Y Y F F F F F F F F Y Y F F F F Y Y F F F F F F F F Y Y F F F F Y Y F F F F F F F F Y Y F F F F Y Y F F F F F F F F Y Y F F F F Y Y F F F F Se Al Se Mg Se Al Se Se Al Se Mg Se Al Se Se Al Se Mg Se Al Se Se Al Se Mg Se Al Se Se Al Se Mg Se Al Se Se Al Se Mg Se Al Se Se Al Se Mg Se Al Se Se Al Se Mg Se Al Se", "substrate_atoms": 96, "positions_from_the_learned_potential_A": [[1.71, 5.77, 7.14], [1.71, 2.04, 7.68], [3.79, 0.32, 7.91], [6.47, 0.32, 7.9], [1.71, 4.05, 8.48], [1.71, 7.63, 8.58], [3.89, 3.42, 8.7], [6.36, 3.42, 8.7], [3.09, 5.75, 9.26], [0.33, 5.75, 9.26], [5.13, 1.41, 9.25], [5.13, 4.99, 9.87], [2.98, 1.25, 10.09], [0.44, 1.25, 10.09], [5.13, 7.21, 10.48], [1.71, 3.67, 10.67], [5.13, 2.98, 11.04], [1.71, 7.03, 11.37], [3.86, 5.31, 11.7], [6.39, 5.31, 11.71], [1.71, 1.48, 11.97], [1.71, 5.08, 12.48], [3.86, 0.91, 12.52], [6.39, 0.91, 12.51], [2.99, 3.23, 12.88], [0.43, 3.23, 12.88], [5.13, 6.76, 12.95], [5.13, 2.6, 13.4], [2.99, 6.51, 13.72], [0.43, 6.51, 13.72], [5.13, 4.8, 14.12], [1.71, 1.16, 14.27], [5.13, 0.53, 14.73], [1.71, 4.6, 14.88], [3.85, 2.89, 15.28], [6.4, 2.89, 15.28], [1.71, 6.79, 15.6], [1.71, 2.63, 16.05], [3.85, 6.17, 16.12], [6.4, 6.17, 16.12], [2.99, 0.78, 16.47], [0.43, 0.78, 16.47], [5.13, 4.32, 16.54], [5.13, 0.16, 16.99], [2.99, 4.06, 17.31], [0.43, 4.06, 17.31], [5.13, 2.35, 17.71], [1.71, 6.43, 17.86], [5.13, 5.79, 18.32], [1.71, 2.16, 18.47], [3.85, 0.45, 18.86], [6.4, 0.45, 18.86], [1.71, 4.35, 19.19], [1.71, 0.19, 19.63], [3.85, 3.72, 19.71], [6.4, 3.72, 19.71], [2.99, 6.05, 20.05], [0.43, 6.05, 20.05], [5.13, 1.88, 20.12], [5.13, 5.42, 20.57], [2.99, 1.62, 20.9], [0.43, 1.62, 20.9], [5.13, 7.62, 21.29], [1.71, 3.98, 21.44], [5.13, 3.35, 21.9], [1.71, 7.42, 22.05], [3.85, 5.71, 22.45], [6.4, 5.71, 22.45], [1.71, 1.91, 22.77], [1.71, 5.45, 23.2], [3.85, 1.31, 23.33], [6.41, 1.31, 23.32], [2.97, 3.61, 23.66], [0.45, 3.61, 23.66], [5.12, 7.15, 23.69], [5.13, 3.05, 24.19], [2.97, 6.91, 24.45], [0.44, 6.9, 24.47], [5.13, 5.21, 24.86], [1.71, 1.54, 25.16], [5.14, 0.85, 25.52], [1.71, 5.02, 25.71], [3.85, 3.27, 26.07], [6.41, 3.26, 26.07], [1.71, 7.24, 26.29], [1.71, 3.11, 26.93], [3.75, 6.51, 26.87], [6.52, 6.5, 26.94], [2.95, 1.12, 27.5], [0.48, 1.12, 27.51], [5.13, 4.61, 27.51], [5.13, 0.5, 27.7], [3.05, 4.26, 28.26], [0.37, 4.22, 28.27], [5.1, 2.53, 28.43], [5.04, 6.4, 28.97], [3.1, 4.48, 53.34], [4.25, 2.55, 52.29], [4.31, 2.56, 50.01], [3.16, 4.49, 48.58], [5.42, 4.49, 47.15], [2.03, 2.57, 44.86], [3.18, 4.49, 43.82], [5.41, 4.49, 40.48], [3.14, 4.49, 39.43], [3.17, 4.49, 37.15], [2.02, 2.57, 35.72], [4.27, 2.56, 34.33], [4.33, 2.56, 32.05], [2.09, 2.54, 30.96], [3.1, 0.63, 53.34], [4.25, 6.41, 52.29], [4.31, 6.42, 50.01], [3.16, 0.64, 48.58], [5.42, 0.64, 47.15], [2.03, 6.42, 44.86], [3.18, 0.64, 43.82], [5.41, 0.64, 40.48], [3.14, 0.64, 39.43], [3.17, 0.64, 37.15], [2.02, 6.42, 35.72], [4.28, 6.42, 34.28], [4.33, 6.39, 31.99], [2.07, 6.4, 30.94], [6.52, 6.41, 53.34], [0.83, 4.48, 52.29], [0.89, 4.49, 50.01], [6.57, 6.42, 48.58], [2.0, 6.42, 47.15], [5.45, 4.49, 44.86], [6.6, 6.42, 43.82], [1.99, 6.42, 40.48], [6.56, 6.42, 39.43], [6.59, 6.42, 37.15], [5.43, 4.49, 35.72], [0.87, 4.49, 34.29], [0.94, 4.47, 31.99], [5.49, 4.44, 31.04], [6.52, 2.55, 53.34], [0.83, 0.63, 52.29], [0.89, 0.64, 50.01], [6.57, 2.57, 48.58], [2.0, 2.57, 47.15], [5.45, 0.64, 44.86], [6.6, 2.57, 43.82], [1.99, 2.57, 40.48], [6.56, 2.57, 39.43], [6.59, 2.56, 37.15], [5.43, 0.64, 35.72], [0.87, 0.63, 34.31], [0.97, 0.62, 32.02], [5.51, 0.65, 31.06]], "relaxed_positions_A": [[1.71, 5.77, 7.14], [1.71, 2.04, 7.68], [3.79, 0.32, 7.91], [6.47, 0.32, 7.9], [1.71, 4.05, 8.48], [1.71, 7.63, 8.58], [3.89, 3.42, 8.7], [6.36, 3.42, 8.7], [3.09, 5.75, 9.26], [0.33, 5.75, 9.26], [5.13, 1.41, 9.25], [5.13, 4.99, 9.87], [2.98, 1.25, 10.09], [0.44, 1.25, 10.09], [5.13, 7.21, 10.48], [1.71, 3.67, 10.67], [5.13, 2.98, 11.04], [1.71, 7.03, 11.37], [3.86, 5.31, 11.7], [6.39, 5.31, 11.71], [1.71, 1.48, 11.97], [1.71, 5.08, 12.48], [3.86, 0.91, 12.52], [6.39, 0.91, 12.51], [2.99, 3.23, 12.88], [0.43, 3.23, 12.88], [5.13, 6.76, 12.95], [5.13, 2.6, 13.4], [2.99, 6.51, 13.72], [0.43, 6.51, 13.72], [5.13, 4.8, 14.12], [1.71, 1.16, 14.27], [5.13, 0.53, 14.73], [1.71, 4.6, 14.88], [3.85, 2.89, 15.28], [6.4, 2.89, 15.28], [1.71, 6.79, 15.6], [1.71, 2.63, 16.05], [3.85, 6.17, 16.12], [6.4, 6.17, 16.12], [2.99, 0.78, 16.47], [0.43, 0.78, 16.47], [5.13, 4.32, 16.54], [5.13, 0.16, 16.99], [2.99, 4.06, 17.31], [0.43, 4.06, 17.31], [5.13, 2.35, 17.71], [1.71, 6.43, 17.86], [5.13, 5.79, 18.32], [1.71, 2.16, 18.47], [3.85, 0.45, 18.86], [6.4, 0.45, 18.86], [1.71, 4.35, 19.19], [1.71, 0.19, 19.63], [3.85, 3.72, 19.71], [6.4, 3.72, 19.71], [2.99, 6.05, 20.05], [0.43, 6.05, 20.05], [5.13, 1.88, 20.12], [5.13, 5.42, 20.57], [2.99, 1.62, 20.9], [0.43, 1.62, 20.9], [5.13, 7.62, 21.29], [1.71, 3.98, 21.44], [5.13, 3.35, 21.9], [1.71, 7.42, 22.05], [3.85, 5.71, 22.45], [6.4, 5.71, 22.45], [1.71, 1.91, 22.77], [1.71, 5.45, 23.22], [3.85, 1.3, 23.31], [6.41, 1.3, 23.31], [2.98, 3.61, 23.64], [0.44, 3.6, 23.64], [5.12, 7.14, 23.7], [5.13, 3.02, 24.19], [2.96, 6.92, 24.44], [0.44, 6.91, 24.46], [5.13, 5.19, 24.85], [1.71, 1.54, 25.13], [5.13, 0.85, 25.51], [1.71, 5.01, 25.67], [3.84, 3.25, 26.04], [6.42, 3.25, 26.04], [1.71, 7.24, 26.28], [1.71, 3.11, 26.92], [3.76, 6.52, 26.83], [6.52, 6.51, 26.91], [2.95, 1.12, 27.47], [0.47, 1.13, 27.48], [5.12, 4.61, 27.47], [5.13, 0.5, 27.7], [3.05, 4.27, 28.2], [0.37, 4.24, 28.21], [5.1, 2.54, 28.36], [5.03, 6.39, 28.91], [3.1, 4.46, 53.35], [4.25, 2.53, 52.3], [4.31, 2.54, 50.02], [3.16, 4.47, 48.59], [5.42, 4.47, 47.16], [2.03, 2.54, 44.88], [3.18, 4.47, 43.83], [5.41, 4.47, 40.49], [3.14, 4.47, 39.45], [3.17, 4.47, 37.16], [2.02, 2.54, 35.73], [4.27, 2.54, 34.33], [4.33, 2.56, 32.05], [2.09, 2.53, 30.95], [3.1, 0.61, 53.35], [4.25, 6.38, 52.3], [4.31, 6.39, 50.02], [3.16, 0.62, 48.59], [5.42, 0.62, 47.16], [2.03, 6.4, 44.88], [3.18, 0.62, 43.83], [5.41, 0.62, 40.49], [3.14, 0.62, 39.45], [3.17, 0.61, 37.16], [2.02, 6.4, 35.73], [4.27, 6.4, 34.28], [4.34, 6.38, 31.99], [2.07, 6.4, 30.93], [6.52, 6.39, 53.35], [0.83, 4.46, 52.3], [0.89, 4.47, 50.02], [6.57, 6.4, 48.59], [2.0, 6.4, 47.16], [5.45, 4.47, 44.88], [6.6, 6.4, 43.83], [1.99, 6.4, 40.49], [6.56, 6.4, 39.45], [6.59, 6.4, 37.16], [5.43, 4.47, 35.73], [0.87, 4.47, 34.29], [0.94, 4.46, 32.0], [5.49, 4.43, 31.02], [6.52, 2.53, 53.35], [0.83, 0.6, 52.3], [0.89, 0.61, 50.02], [6.57, 2.54, 48.59], [2.0, 2.54, 47.16], [5.45, 0.62, 44.88], [6.6, 2.54, 43.83], [1.99, 2.54, 40.49], [6.56, 2.54, 39.45], [6.59, 2.54, 37.16], [5.43, 0.62, 35.73], [0.86, 0.62, 34.31], [0.97, 0.62, 32.03], [5.51, 0.65, 31.04]], "largest_force_eV_per_A": 0.063}, "run_times": ["structure search with the learned potential PET-MAD and D3 (152 atoms): 344 s on 16 vCPUs (Intel Xeon).", "r²SCAN+rVV10 potentials and edges of a bulk crystal in our DFT code, 2 runs (7 to 16 atoms): 5 to 10 s each on 16 vCPUs (AMD EPYC).", "HSE06 band edges of a bulk crystal in our DFT code, 2 runs (7 to 16 atoms): 9 to 10 s each on 16 vCPUs (AMD EPYC, Intel Xeon).", "r²SCAN+rVV10 relaxation of a slab in our DFT code, 3 runs (56 to 152 atoms): 21 to 321 s each on 16 vCPUs (AMD EPYC).", "r²SCAN+rVV10 single point of a slab in our DFT code, 3 runs (56 to 152 atoms): 38 to 255 s each on 16 vCPUs (AMD EPYC, Intel Xeon)."]}